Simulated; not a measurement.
{"material": "amorphous Al₅₆Y₃₄Si₁₀ oxide", "family": "silicate, aluminate and oxynitride glasses", "design": {"Al": 56, "Mg": 0, "Sr": 0, "La": 0, "Y": 34, "Sc": 0, "Ta": 0, "Ti": 0, "nitrogen": 0}, "nominal_atomic_percent": {"Al": 21.96, "Y": 13.33, "Si": 3.92, "O": 60.78}, "method": "One small cell of this glass, which a learned potential quenched from the melt. r²SCAN in the DFT code relaxed the atoms without spin, in a cell whose volume the potential had set, and HSE06 was run on the result. A gap lies between a cell's highest filled and lowest empty levels at Γ, so tail and defect states count. The formation energy is from the elements' crystals and O₂ and N₂ molecules, with no correction. The quench is many orders of magnitude faster than any real melt's, and the glass has no hydrogen or pores, so a deposited film may be denser or lighter. This composition may crystallise or unmix when it is really melted.", "check_against_measurements": "None of these values has been checked against measurements.", "atoms_in_the_cell": {"Al": 17, "O": 48, "Si": 3, "Y": 11}, "shows_crystalline_order": false, "formation_energy_ev_per_atom": -3.364, "r2scan_gap_ev": 4.289, "hse06_gap_ev": 5.301, "relaxation": {"converged": true, "steps": 13, "energy_change_ev": -0.174, "largest_force_left_ev_per_angstrom": 0.047}, "structure_from_the_learned_potential": {"cubic_cell_side_angstrom": 10.01, "positions_angstrom": {"Al": [[1.737, 6.179, 8.18], [4.087, 6.908, 2.889], [9.088, 1.792, 5.004], [2.46, 0.117, 3.921], [9.874, 6.116, 3.755], [7.325, 9.794, 1.716], [2.424, 6.088, 5.42], [8.667, 7.191, 9.011], [3.583, 5.02, 0.527], [7.631, 3.697, 2.962], [7.106, 3.302, 7.226], [4.688, 9.504, 1.952], [5.455, 5.017, 4.858], [8.656, 4.146, 9.964], [3.133, 0.982, 6.763], [0.838, 5.231, 1.028], [9.359, 0.181, 9.71]], "O": [[1.051, 5.251, 4.704], [3.957, 3.324, 0.057], [8.254, 8.422, 7.697], [3.05, 7.237, 4.266], [2.084, 5.989, 9.941], [2.464, 1.967, 8.032], [3.454, 8.209, 1.842], [4.696, 5.779, 1.654], [3.899, 2.15, 5.673], [0.109, 6.757, 8.068], [0.715, 0.591, 0.694], [6.163, 8.461, 1.726], [0.321, 3.574, 0.195], [9.065, 5.796, 0.352], [1.965, 4.577, 7.504], [6.927, 6.589, 9.356], [1.07, 9.263, 3.264], [8.503, 9.169, 2.799], [7.674, 0.624, 0.17], [8.327, 2.22, 3.509], [4.843, 8.109, 9.323], [4.198, 9.818, 3.697], [2.386, 1.635, 3.011], [7.766, 2.079, 6.152], [5.983, 0.919, 2.205], [0.557, 2.578, 5.488], [6.048, 4.389, 6.406], [4.505, 5.514, 8.909], [4.102, 0.357, 0.356], [3.699, 4.825, 5.273], [2.232, 8.828, 9.047], [5.558, 6.582, 3.966], [5.53, 7.083, 7.01], [7.362, 3.749, 1.145], [0.64, 6.536, 2.24], [9.595, 0.722, 8.042], [9.392, 0.052, 5.177], [6.013, 3.749, 3.712], [2.229, 4.295, 1.864], [6.14, 9.837, 5.63], [2.37, 7.154, 6.817], [4.245, 9.907, 7.64], [6.003, 2.306, 8.195], [9.631, 7.597, 4.714], [2.292, 9.878, 5.694], [9.286, 8.46, 0.114], [8.373, 5.282, 3.25], [8.409, 3.792, 8.275]], "Si": [[9.609, 9.027, 3.932], [3.767, 9.297, 9.101], [5.481, 6.797, 8.578]], "Y": [[6.893, 6.39, 1.728], [4.036, 3.708, 7.558], [7.176, 0.188, 7.428], [4.521, 8.362, 5.659], [1.321, 8.38, 1.124], [5.825, 2.191, 0.348], [0.387, 8.709, 6.944], [0.494, 2.871, 7.681], [2.118, 2.188, 0.855], [2.216, 3.398, 4.237], [5.73, 1.518, 4.404]]}}, "structure_relaxed_by_dft": {"cubic_cell_side_angstrom": 10.01, "positions_angstrom": {"Al": [[1.772, 6.142, 8.199], [4.066, 6.939, 2.871], [9.052, 1.799, 5.018], [2.495, 0.072, 3.939], [9.897, 6.131, 3.748], [7.324, 9.818, 1.711], [2.424, 6.109, 5.414], [8.703, 7.199, 9.036], [3.769, 5.139, 0.306], [7.646, 3.695, 2.93], [7.078, 3.313, 7.202], [4.697, 9.512, 1.94], [5.445, 5.005, 4.796], [8.642, 4.151, 9.915], [3.163, 0.942, 6.783], [0.795, 5.213, 1.074], [9.345, 0.2, 9.727]], "O": [[1.019, 5.295, 4.775], [3.895, 3.385, 0.207], [8.31, 8.401, 7.702], [3.051, 7.249, 4.261], [2.142, 5.872, 9.982], [2.492, 1.955, 8.017], [3.442, 8.242, 1.828], [4.672, 5.816, 1.621], [3.945, 2.104, 5.696], [0.167, 6.769, 8.126], [0.671, 0.615, 0.74], [6.177, 8.47, 1.704], [0.321, 3.588, 0.044], [9.066, 5.784, 0.376], [1.993, 4.55, 7.511], [6.954, 6.617, 9.371], [1.049, 9.307, 3.293], [8.493, 9.203, 2.813], [7.653, 0.634, 0.154], [8.349, 2.231, 3.498], [4.774, 8.012, 9.324], [4.244, 9.763, 3.714], [2.485, 1.599, 3.049], [7.699, 2.07, 6.127], [5.979, 0.928, 2.205], [0.506, 2.571, 5.539], [6.028, 4.377, 6.344], [4.628, 5.48, 8.783], [4.166, 0.335, 0.328], [3.683, 4.817, 5.239], [2.216, 8.859, 9.069], [5.543, 6.581, 3.925], [5.662, 7.143, 6.987], [7.367, 3.727, 1.109], [0.661, 6.59, 2.233], [9.596, 0.727, 8.058], [9.355, 0.061, 5.212], [6.024, 3.749, 3.661], [1.699, 4.096, 2.176], [6.178, 9.824, 5.602], [2.439, 7.121, 6.852], [4.278, 9.854, 7.644], [5.96, 2.347, 8.195], [9.622, 7.613, 4.703], [2.323, 9.847, 5.712], [9.281, 8.477, 0.133], [8.396, 5.285, 3.21], [8.382, 3.81, 8.232]], "Si": [[9.587, 9.055, 3.96], [3.772, 9.264, 9.102], [5.555, 6.822, 8.531]], "Y": [[6.917, 6.421, 1.731], [4.027, 3.684, 7.42], [7.215, 0.172, 7.406], [4.561, 8.352, 5.645], [1.295, 8.447, 1.154], [5.766, 2.204, 0.337], [0.41, 8.699, 6.982], [0.511, 2.873, 7.736], [2.026, 2.252, 0.964], [2.106, 3.386, 4.259], [5.726, 1.506, 4.404]]}}, "run_times": ["a learned potential's quench at 7 K/ps in LAMMPS, 4 melts to a run, 4 runs (398 to 403 atoms): 2,884 to 2,989 s each on 4 vCPUs (Intel Xeon).", "a learned potential's quench of 6 small cells in LAMMPS (79 atoms): 196 s on 4 vCPUs (AMD EPYC).", "r²SCAN relaxation, 6 runs (79 atoms): 36 to 67 s each on 16 vCPUs (Intel Xeon).", "r²SCAN single point, 6 runs (79 atoms): 7 to 13 s each on 16 vCPUs (Intel Xeon).", "HSE06 single point, 6 runs (79 atoms): 18 to 35 s each on 16 vCPUs (Intel Xeon)."]}